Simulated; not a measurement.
{"title": "Diffusion of S through ordered TiAlN₂, as an interstitial", "series": ["Light impurities in ordered TiAlN₂, between the sites", "S in conducting nitrides, between the sites"], "method": "Plane-wave PAW DFT in VASP 6.6.1, in a neutral periodic cell of the ideal crystal, of fixed size, with no spin–orbit coupling. The supercells have no spin, though PBEsol tested the guest's main structures for a moment. The learned potentials PET-OMat-S 1.0 and PET-MAD-S 1.6 proposed structures and shaped the optimiser's steps, and give none of the values. r²SCAN relaxed them with quicker settings: a coarse 2×2×2 k-mesh, a smearing of 0.2 eV, a cutoff of 400 eV, and softer PAW datasets, some with fewer semicore shells. Those also gave the guest's force constants, by central differences with the host held still. Its final energies are single points at 500 eV, with the recommended or harder datasets, on a 5×5×5 mesh in the coarse mesh's density (Harris's energy), extrapolated from a smearing of 0.1 eV to none. For those each structure was given any symmetry that it had within 0.1 Å, and stretched to those datasets' lattice, which was relaxed at 800 eV. r²SCAN+rVV10, PBEsol and RPBE gave single points at those structures on the coarse mesh, stretched to each one's own lattice (for r²SCAN+rVV10 only to first order, by the pressure), and take r²SCAN's correction for the mesh and its force constants. Each relaxed its own gases and elements.", "search": "Between them the potentials found 48 forms and tried 264 paths. r²SCAN's runs on those that could matter numbered 63 for single points, 2 for relaxations and 5 for searches for saddles. Each new saddle that converged was followed down to its ends. Twenty random cases were searched again, harder and from another seed but with the same potentials. They gave no path that was over 0.02 eV (1%) lower. The guest may push out a host atom that stays near, but the crystal has no other defect. In a real film, grain boundaries are often much faster than the lattice.", "definitions": "A migration barrier is the highest saddle of the lowest path found on which the guest can travel without end in those directions, over its lowest form. Directions are on the conventional cell's three axes. The diffusivity is a lone interstitial's, from harmonic transition-state theory for each hop found, summed over the crystal's network of them. It counts only the guest's own vibrations, and leaves out the host's, tunnelling, recrossing, expansion, melting and changes of phase. The theory fails where a barrier is under a few kT, and an error of 0.1 eV is 0.75 decades at 400 °C. The activation energy and D₀ are those of the tangent to ln D against 1/kT. The permeability is the interstitials' steady flux times a film's thickness, with 1 bar of each named gas on one side and no guest on the other. It assumes a dilute solution, surfaces in equilibrium with the gases, and that no compound of the guest forms, so under a reactive gas it's only a coefficient, to be scaled down to the guest's real activity. A relaxation volume is the defect's swelling of the crystal at a fixed shape: the rise in the cell's pressure times its volume, over the bulk modulus for an even scaling of the perfect crystal. A free crystal's can differ much where the crystal is anisotropic or its atoms shift under pressure, and a small one even in sign. The strain energy is roughly what the even swelling would release, and hasn't been taken off.", "known_errors": "We found no sound measurement for this sort of guest and host, so these values are unchecked. In tests, a still finer mesh moved barriers by up to 0.04 eV (3%) in eight cases, harder datasets at 600 eV by up to 0.01 eV (1%) in six, and a self-consistent density by as much in five. The fine mesh's own correction can be 0.2 eV (about 10%), so the path that the coarse one chose may not be quite the lowest. The cell's size wasn't tested. Relaxation volumes come from the coarse mesh, and were up to 12% off for five interstitials, and probably about 20% for copper's vacancy, though one doubtful test gave 50%. A hop that seemed to lie well under the highest had only one single point, which can miss its top.", "doubts": ["Some of these results are doubtful; see the notes after them."], "host": {"name": "ordered TiAlN₂", "structure": "rock salt with its two metals in the γ-LiFeO₂ order, as a model of the random alloy", "space_group": "I4_1/amd (141)", "r²SCAN lattice constants, Å": [4.155, 4.155, 8.318], "r²SCAN bulk modulus, under a uniform stretch with no relaxation, GPa": 278, "supercell": "128 sites, about 12 Å or more from their images", "formation energy, eV per atom": {"r²SCAN": -1.56, "r²SCAN+rVV10": -1.63, "PBEsol": -1.52, "RPBE": -1.14}, "r²SCAN mean Bader charges, e": {"Ti": 1.82, "Al": 2.46, "N": -2.14}}, "traps": "In r²SCAN, the Al vacancy binds this guest by 1.10 eV. That vacancy isn't a plain one: when alone a host atom takes another element's site, and with the guest a host atom takes another element's site. In r²SCAN, the N vacancy binds this guest by 6.42 eV. In r²SCAN, the Ti vacancy binds this guest by 1.39 eV. That vacancy isn't a plain one: when alone a host atom takes another element's site, and with the guest a host atom takes another element's site. With vacancies in equilibrium, r²SCAN has at most about 10^-17 of the guests as interstitials at 400 °C. So a measured diffusivity would be that much lower, unless the guest moves faster with vacancies, which wasn't calculated. Such traps lower the effective diffusivity, but not the steady permeation by interstitials.", "values": {"migration barrier within the (0 0 1) plane, eV": {"static": {"r²SCAN": 3.56, "r²SCAN+rVV10": 3.57, "PBEsol": 3.32, "RPBE": 3.19}, "with zero-point energies": {"r²SCAN": 3.56, "r²SCAN+rVV10": 3.57, "PBEsol": 3.32, "RPBE": 3.19}}, "migration barrier in all three dimensions, eV": {"static": {"r²SCAN": 3.82, "r²SCAN+rVV10": 3.83, "PBEsol": 3.5, "RPBE": 3.44}, "with zero-point energies": {"r²SCAN": 3.81, "r²SCAN+rVV10": 3.82, "PBEsol": 3.49, "RPBE": 3.43}}, "agreement": "r²SCAN, r²SCAN+rVV10, PBEsol and RPBE put the lowest static barrier from 3.19 to 3.57 eV, a spread of 11% of r²SCAN's value.", "directions": "At its barrier, travel within the (0 0 1) plane is by separate channels or layers that run different ways, and one guest keeps to one of them. They meet 3.75 eV over the lowest form, in r²SCAN with the quicker settings.", "diffusivity in the fastest direction": {"direction, in r²SCAN at 400 °C": "within the (0 0 1) plane", "log₁₀ D, with D in m²/s": {"100 °C": {"r²SCAN": -55.3, "r²SCAN+rVV10": -55.5, "PBEsol": -52.1, "RPBE": -50.2}, "400 °C": {"r²SCAN": -33.8, "r²SCAN+rVV10": -33.9, "PBEsol": -31.9, "RPBE": -31.0}, "800 °C": {"r²SCAN": -23.7, "r²SCAN+rVV10": -23.8, "PBEsol": -22.5, "RPBE": -22.0}}, "activation energy at 400 °C, eV": {"r²SCAN": 3.59, "r²SCAN+rVV10": 3.6, "PBEsol": 3.37, "RPBE": 3.21}, "log₁₀ D₀ at 400 °C, with D₀ in m²/s": {"r²SCAN": -7.0, "r²SCAN+rVV10": -7.0, "PBEsol": -6.7, "RPBE": -7.0}}, "diffusivity in the slowest direction": {"direction, in r²SCAN at 400 °C": "along [0 0 1]", "log₁₀ D, with D in m²/s": {"100 °C": {"r²SCAN": -57.7, "r²SCAN+rVV10": -57.9, "PBEsol": -53.5, "RPBE": -52.6}, "400 °C": {"r²SCAN": -34.8, "r²SCAN+rVV10": -34.9, "PBEsol": -32.5, "RPBE": -32.0}, "800 °C": {"r²SCAN": -24.3, "r²SCAN+rVV10": -24.3, "PBEsol": -22.9, "RPBE": -22.5}}, "activation energy at 400 °C, eV": {"r²SCAN": 3.79, "r²SCAN+rVV10": 3.8, "PBEsol": 3.46, "RPBE": 3.41}, "log₁₀ D₀ at 400 °C, with D₀ in m²/s": {"r²SCAN": -6.4, "r²SCAN+rVV10": -6.4, "PBEsol": -6.7, "RPBE": -6.4}}, "log₁₀ of the permeability in the fastest direction, in atoms m⁻¹ s⁻¹": {"under S₂": {"100 °C": {"r²SCAN": -107.9, "r²SCAN+rVV10": -106.4, "PBEsol": -98.4, "RPBE": -98.9}, "400 °C": {"r²SCAN": -52.3, "r²SCAN+rVV10": -51.5, "PBEsol": -47.0, "RPBE": -47.3}, "800 °C": {"r²SCAN": -26.3, "r²SCAN+rVV10": -25.8, "PBEsol": -22.9, "RPBE": -23.2}}, "under H₂S and H₂": {"100 °C": {"r²SCAN": -115.8, "r²SCAN+rVV10": -114.3, "PBEsol": -108.4, "RPBE": -106.2}, "400 °C": {"r²SCAN": -55.6, "r²SCAN+rVV10": -54.8, "PBEsol": -51.4, "RPBE": -50.3}, "800 °C": {"r²SCAN": -27.5, "r²SCAN+rVV10": -27.0, "PBEsol": -24.8, "RPBE": -24.2}}}}, "the lowest form, in r²SCAN": {"form": "The guest is on a site of N, 0.08 Å from its centre. Site with no atom of its own within 0.7 Å: N (2.9 Å from the guest). An atom of N (2.9 Å from the guest) lies off the sites, or shares one. An atom of N (3.0 Å from the guest) lies off the sites, or shares one.", "guest's nearest atoms' distances, Å": {"Al": [2.22, 2.27, 2.27], "Ti": [2.28, 2.3, 2.35], "N": [2.84, 2.84]}, "guest's Bader charge, e": -1.61, "guest's Bader volume, Å³": 17.0, "quanta of the guest's vibrations, meV": [49, 52, 58], "relaxation volume, Å³": 21.9, "strain energy of the fixed cell, eV": 0.36, "atoms around the guest (x y z from it, Å)": "Al 0.00 0.29 2.20; Al 2.27 0.06 -0.15; Al -2.27 0.06 -0.15; Ti 0.00 -2.25 -0.38; Ti 0.00 2.30 -0.18; Ti 0.00 0.06 -2.35; N 2.14 0.10 1.86; N -2.14 0.10 1.86; N 0.00 -1.52 2.50; N 2.10 -2.05 -0.28; N -2.10 -2.05 -0.28; N 0.00 -2.51 1.56; N -2.09 0.07 -2.13; N 2.09 0.07 -2.13; N -2.09 2.16 -0.25; N 2.09 2.16 -0.25; N 0.00 2.21 2.06; N 0.00 -2.02 -2.44; N 0.00 2.14 -2.34; Ti -1.99 -2.00 1.97; Ti 1.99 -2.00 1.97"}, "the highest saddle for travel within the (0 0 1) plane, in r²SCAN": {"on a hop in which": "an atom of N moves 2.29 Å", "form": "The guest is on a site of N, 0.26 Å from its centre. An atom of N (1.7 Å from the guest) lies off the sites, or shares one.", "guest's nearest atoms' distances, Å": {"N": [1.66], "Al": [2.14]}, "guest's Bader charge, e": -0.79, "guest's Bader volume, Å³": 14.1, "quanta of the guest's vibrations, meV": [48, 54, 66], "relaxation volume, Å³": 23.5, "strain energy of the fixed cell, eV": 0.42, "atoms around the guest (x y z from it, Å)": "N -1.02 1.30 -0.17; Al -0.08 0.22 2.12; Al -0.23 -2.16 -0.24; Ti 2.18 0.17 -0.32; Ti -0.13 0.21 -2.42; Ti -2.42 0.13 -0.27; Al 0.17 2.59 -0.27; N -0.13 -1.99 1.79; N 1.96 -1.90 -0.34; N 1.99 0.18 2.00; N -0.15 -1.91 -2.21; N -2.20 0.16 1.98; N -0.06 2.32 1.85; N -2.26 -1.94 -0.32; N 2.03 2.28 -0.33; N 1.95 0.19 -2.44; N -0.08 2.32 -2.26; Ti 1.94 -1.90 1.85; N -2.23 0.19 -2.42; Ti -2.21 -1.91 1.90; Ti -2.15 2.20 1.67"}, "the highest saddle for travel in all three dimensions, in r²SCAN": {"on a hop in which": "the guest moves 2.2 Å", "form": "The guest lies 1.3 Å from the nearest site, which is one of N. Site with no atom of its own within 0.7 Å: Al (1.3 Å from the guest). An atom of Al (2.0 Å from the guest) lies off the sites, or shares one.", "guest's nearest atoms' distances, Å": {"N": [1.67, 1.96], "Al": [2.02], "Ti": [2.04]}, "guest's Bader charge, e": -0.21, "guest's Bader volume, Å³": 11.4, "quanta of the guest's vibrations across the path, meV": [46, 90], "relaxation volume, Å³": 22.6, "strain energy of the fixed cell, eV": 0.38, "atoms around the guest (x y z from it, Å)": "N 1.32 1.01 0.14; N -1.18 -1.54 -0.27; Al -1.55 1.25 -0.32; Ti 1.26 -1.60 -0.17; N -1.14 0.88 2.01; Ti -1.00 -1.22 1.92; Ti 1.01 0.78 -2.15; Al 1.15 0.87 2.08; N -1.15 0.88 -2.17; N 1.09 -1.31 2.11; Al -1.09 -1.34 -2.19; N 1.04 -1.32 -2.30; Ti 1.06 2.99 -0.09; N -1.08 3.00 -0.21; Al 3.21 0.81 -0.07; N -3.27 0.82 0.01; Ti -3.17 -1.32 -0.11; N 3.19 -1.31 -0.20"}, "path": {"about": "These hops can be repeated without end, with any steps between forms that differ by under 0.35 Å, which are taken to have no barrier and aren't listed. Energies here are r²SCAN's with the quicker settings, which can be 0.1 eV or more off, over form A, which is the lowest. A form with no energy wasn't fully relaxed in DFT, and its shape may be a learned potential's.", "forms": {"A": {"energy, eV": 0.0, "form": "The guest is on a site of N, 0.08 Å from its centre. Site with no atom of its own within 0.7 Å: N (2.9 Å from the guest). An atom of N (2.9 Å from the guest) lies off the sites, or shares one. An atom of N (3.0 Å from the guest) lies off the sites, or shares one.", "guest's nearest atoms' distances, Å": {"Al": [2.22, 2.27, 2.27], "Ti": [2.28, 2.3, 2.35], "N": [2.84, 2.84]}}, "B": {"energy, eV": null, "form": "The guest is on a site of N, 0.13 Å from its centre. Site with no atom of its own within 0.7 Å: N (3.1 Å from the guest). An atom of N (2.3 Å from the guest) lies off the sites, or shares one. An atom of N (3.7 Å from the guest) lies off the sites, or shares one.", "guest's nearest atoms' distances, Å": {"Ti": [2.24, 2.26, 2.28], "Al": [2.27, 2.27, 2.28], "N": [2.34, 2.88, 2.88]}}, "C": {"energy, eV": 0.1, "form": "The guest is on a site of N, 0.07 Å from its centre. Site with no atom of its own within 0.7 Å: N (2.7 Å from the guest). An atom of N (2.8 Å from the guest) lies off the sites, or shares one. An atom of N (2.9 Å from the guest) lies off the sites, or shares one.", "guest's nearest atoms' distances, Å": {"Al": [2.23, 2.3, 2.32], "Ti": [2.26, 2.26, 2.35], "N": [2.79, 2.86, 2.9]}}, "D": {"energy, eV": null, "form": "The guest is on a site of N, 0.05 Å from its centre. Site with no atom of its own within 0.7 Å: N (3.0 Å from the guest). An atom of N (2.6 Å from the guest) lies off the sites, or shares one. An atom of N (3.4 Å from the guest) lies off the sites, or shares one.", "guest's nearest atoms' distances, Å": {"Al": [2.2, 2.23, 2.35], "Ti": [2.26, 2.28, 2.32], "N": [2.64, 2.8]}}, "E": {"energy, eV": null, "form": "The guest lies 0.91 Å from the nearest site, which is one of N.", "guest's nearest atoms' distances, Å": {"N": [1.61], "Al": [2.06, 2.06]}}}, "hops": [{"from": "A", "to": "B", "top, eV": null, "note": "No saddle was shown to join these forms. The path is a learned potential's or a straight one, which DFT checked only by single points."}, {"from": "B", "to": "C", "top, eV": null, "note": "No saddle was shown to join these forms. The path is a learned potential's or a straight one, which DFT checked only by single points."}, {"from": "C", "to": "D", "top, eV": null, "note": "No saddle was shown to join these forms. The path is a learned potential's or a straight one, which DFT checked only by single points."}, {"from": "D", "to": "E", "in which": "an atom of N moves 2.29 Å", "top, eV": 3.52}, {"from": "E", "to": "E", "top, eV": null, "note": "No saddle was shown to join these forms. The path is a learned potential's or a straight one, which DFT checked only by single points."}, {"from": "E", "to": "D", "in which": "an atom of N moves 2.29 Å", "top, eV": 3.52}, {"from": "D", "to": "C", "top, eV": null, "note": "No saddle was shown to join these forms. The path is a learned potential's or a straight one, which DFT checked only by single points."}, {"from": "C", "to": "B", "top, eV": null, "note": "No saddle was shown to join these forms. The path is a learned potential's or a straight one, which DFT checked only by single points."}, {"from": "B", "to": "A", "top, eV": null, "note": "No saddle was shown to join these forms. The path is a learned potential's or a straight one, which DFT checked only by single points."}]}, "notes_on_the_results": {"doubts": ["The fixed cell holds 0.36 eV of strain with the lowest interstitial, and in a larger one its energy would probably be lower by half of that or more.", "The fixed cell holds 0.42 eV of strain with the highest saddle, and in a larger one its energy would probably be lower by half of that or more.", "The fixed cell holds 0.38 eV of strain with the highest saddle of a further direction, and in a larger one its energy would probably be lower by half of that or more.", "At a limiting saddle it's mostly the host's atoms that move, so its prefactor assumes a quantum of 20 meV for them.", "So high a barrier has many rival paths, and may be too high."]}, "run_times": ["a perfect crystal, relaxed in r²SCAN in VASP, 4 runs (1 to 8 atoms): 50 to 2,509 s each on 32 vCPUs (AMD EPYC).", "a perfect crystal, relaxed in PBEsol in VASP, 3 runs (1 to 8 atoms): 27 to 818 s each on 32 vCPUs (AMD EPYC).", "a perfect crystal, relaxed in RPBE in VASP, 3 runs (1 to 8 atoms): 27 to 925 s each on 32 vCPUs (AMD EPYC).", "a perfect crystal, relaxed in r²SCAN+rVV10 in VASP, 3 runs (1 to 8 atoms): 52 to 1,733 s each on 32 vCPUs (AMD EPYC).", "a reference gas, relaxed in r²SCAN in VASP, with its vibrations, 4 runs (2 to 3 atoms): 197 to 384 s each on 16 vCPUs (AMD EPYC).", "a reference gas, relaxed in PBEsol in VASP, with its vibrations, 4 runs (2 to 3 atoms): 131 to 232 s each on 16 vCPUs (AMD EPYC).", "a reference gas, relaxed in RPBE in VASP, with its vibrations, 4 runs (2 to 3 atoms): 90 to 222 s each on 16 vCPUs (AMD EPYC, Intel Xeon).", "a reference gas, relaxed in r²SCAN+rVV10 in VASP, with its vibrations, 4 runs (2 to 3 atoms): 550 to 1,448 s each on 16 vCPUs (AMD EPYC, Intel Xeon).", "single points in r²SCAN and r²SCAN+rVV10 in VASP, with Bader charges by critic2, and r²SCAN's levels on the fine mesh, 7 runs (128 to 129 atoms): 3,148 to 8,973 s each on 32 vCPUs (AMD EPYC, Intel Xeon).", "a PBEsol single point in VASP, on the coarse mesh, 7 runs (128 to 129 atoms): 769 to 1,342 s each on 16 vCPUs (AMD EPYC, Intel Xeon).", "a RPBE single point in VASP, on the coarse mesh, 7 runs (128 to 129 atoms): 798 to 1,480 s each on 16 vCPUs (AMD EPYC, Intel Xeon).", "a search for forms and paths with the learned potential PET-OMat-S 1.0, which only proposes structures (129 atoms): 2,523 s on 8 vCPUs (Intel Xeon).", "a search for forms and paths with the learned potential PET-MAD-S 1.6, which only proposes structures (129 atoms): 4,070 s on 8 vCPUs (Intel Xeon).", "the choice of the next runs, with any further paths from the learned potential PET-OMat-S 1.0, 9 runs: 3 to 7 s each on 4 vCPUs (AMD EPYC, Intel Xeon).", "a r²SCAN single point in VASP, to screen a proposed structure, 63 runs (129 atoms): 392 to 1,424 s each on 16 vCPUs (AMD EPYC, Intel Xeon).", "a r²SCAN relaxation in VASP, with the guest's force constants, 2 runs (129 atoms): 2,408 to 3,065 s each on 32 vCPUs (AMD EPYC, Intel Xeon).", "a r²SCAN search for a saddle in VASP, with the guest's force constants and a descent to its ends, 4 runs (129 atoms): 4,501 to 10,574 s each on 32 vCPUs (AMD EPYC, Intel Xeon).", "a r²SCAN search for a saddle in VASP, from an elastic band, with the guest's force constants and a descent to its ends (129 atoms): 21,618 s on 32 vCPUs (Intel Xeon).", "PBEsol single points in VASP, with and without spin, 2 runs (129 atoms): 1,504 to 1,563 s each on 16 vCPUs (AMD EPYC, Intel Xeon)."]}